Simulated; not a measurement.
{"formula": "Gd2O2(SO4)", "space_group": "C2/c", "property": "magnetic ordering temperature, exchange couplings and magnons", "method": {"name": "r²SCAN fit to collinear orders' energies, with a classical Monte Carlo", "program": "The DFT code and UppASD 6.0.2", "known_error": "Our tests had too few crystals with such spins to give its error."}, "notes": ["These values belong to the calculated collinear order, which may well not be the real one, and another order would have others.", "The couplings are from the energies of collinear orders, with the relaxed crystal held. 13 runs were made, in cells of up to 36 atoms. The k-meshes have 24 to 60 points.", "The model leaves out anisotropy, which can hold a collinear order against a small gain.", "The Curie–Weiss temperature is much rougher than an ordering temperature, and can have the wrong sign where couplings compete.", "A coupling's neighbours are the number of such pairs that an atom of its first site has, on average.", "With the same couplings, quantum spins S would have mean-field and Curie–Weiss temperatures (S + 1)/S times as large as these classical ones.", "The model leaves out the spins' dipolar energy, which matters where they order at a few kelvin.", "The remaining notes are on the crystal's structure and ground state.", "The gap in r²SCAN is typically 20 to 30% too narrow, by our tests.", "r²SCAN can choose the wrong magnetic order, or give one to a crystal that really has none."], "caution": "Some of these results are doubtful; see the notes after them.", "structure": {"cell": {"a": 13.64, "b": 4.181, "c": 8.095, "beta": 107.66}, "sites": [["Gd", "8f", 0.1701, 0.008, 0.0844], ["S", "4e", 0, 0.4445, 0.25], ["O", "8f", 0.0007, 0.2344, 0.3987], ["O", "8f", 0.0933, 0.3573, 0.7966], ["O", "8f", 0.2458, 0.4826, 0.623]], "relaxed_in": "r²SCAN", "starting_structure": "a guess, made by putting other elements into another crystal's structure, and relaxing or resizing it with learned potentials"}, "values": {"neel_temperature_K": null, "mean_field_temperature_K": null, "curie_weiss_temperature_K": -20, "model_keeps_the_order": false, "magnon_bandwidth_meV": null, "mean_spins_with_what_they_induce_μB": {"Gd": 7.0}, "chief_couplings": [{"pair": "Gd–Gd", "distance_Å": 3.54, "neighbours": 1, "spins": "opposed", "J_meV": -1.07}, {"pair": "Gd–Gd", "distance_Å": 3.57, "neighbours": 2, "spins": "opposed", "J_meV": -1.18}, {"pair": "Gd–Gd", "distance_Å": 3.62, "neighbours": 1, "spins": "opposed", "J_meV": -1.12}, {"pair": "Gd–Gd", "distance_Å": 4.05, "neighbours": 2, "spins": "parallel", "J_meV": -0.12}, {"pair": "Gd–Gd", "distance_Å": 4.18, "neighbours": 2, "spins": "parallel", "J_meV": -0.17}, {"pair": "Gd–Gd", "distance_Å": 4.42, "neighbours": 1, "spins": "opposed", "J_meV": 0.06}, {"pair": "Gd–Gd", "distance_Å": 5.77, "neighbours": 2, "spins": "parallel", "J_meV": -0.01}]}, "measured": ["Measured on Gd2O2SO4 (phase not stated): Curie-Weiss temperature -5 K (powder, magnetic susceptibility)."], "ground_state": {"method": "r²SCAN", "program": "dft", "energy_above_hull_meV_per_atom": 0, "magnetic_order": "antiferromagnetic"}, "notes_on_the_results": {"notes": ["They are fitted to E = −Σ J e·e over pairs of unit vectors, so a positive J favours parallel spins. There are 7 couplings, out to 5.8 Å, which take in those of longer bonds. The fit misses the energies by 0.00 meV per spin, where those energies span 4.5 meV per spin.", "All of one atom's couplings add up to: Gd +3.90 meV. In such a sum each counts as positive where it favours this order. In the model, parallel spins lie 4.5 meV per spin above this order, with the structure held.", "Cooled in UppASD, the model ends in another collinear order, 0.06 meV per spin below this order. That gain is 3.1% of the cooled state's energy. In that state the Gd–Gd pairs at 4.42 Å that are opposed in this order have a mean cosine of +1.00.", "In a classical Monte Carlo (UppASD) the cooled state orders at 7.8 K, against 16 K in mean field. Since that state isn't the collinear order that was calculated, neither of its temperatures is given as a value."]}, "run_times": {"this_property": ["r²SCAN single point, 3 runs (18 atoms, 60 k-points, spin-polarised): 29 to 40 s each on 4 vCPUs (Intel Xeon), summing to 1.8 min.", "r²SCAN single point, 10 runs (spin-polarised): from 6 s to 19 s (both of those: 36 atoms, 24 k-points) on 16 vCPUs, summing to 2.1 min.", "UppASD, classical Heisenberg Monte Carlo temperature scan with the model's ground state (4 spins and 22 couplings per cell, supercells of some thousands of spins): 22 s on 16 vCPUs (Intel Xeon).", "Together these used 46 vCPU-minutes."]}}